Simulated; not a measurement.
{"series": "Guests on Mg's site in MgZnSe2 (P-4m2)", "what_changes": "the guest", "about": "These values are gathered from the members' own records, and the series may have further members that aren't given here. A pair of members is compared in the methods that have both. The methods disagree on it if two put it in opposite orders, each by more than any stated margin, and it's otherwise too close to tell if one is within that margin. Signs are counted likewise. A percentage is null where the mean size is within the margin. Agreement between methods doesn't show that they're right.", "quantities": [{"quantity": "the donor level, at which it stops being positive, in eV below the conduction-band bottom", "methods_and_checks": ["Each member is one guest atom in a supercell at one k-point, corrected for the cell's size, and usually by a larger cell in r²SCAN, which in narrow gaps has four. With VASP its structures were searched for in PBEsol and relaxed in r²SCAN, with rVV10 where that is named. The hybrids HSE06 and DD-RSH-CAM, in our DFT code, start mainly from those and from each other's, and r²SCAN's levels are set against HSE06's band edges, so the three aren't independent. Spin–orbit coupling is left out. Where an element has several sites, members may be on different ones. A value that isn't settled is left out, and the members' own records have further doubts. On 104 measured levels r²SCAN was 14% of the gap off on average, which passed our mark. It missed on 3d metals on a site and in Ge. On 105 measured levels HSE06 was 13% of the gap off on average, which passed our mark. It missed on 3d metals on a site, on interstitials and in Ge. On 98 measured levels DD-RSH-CAM was 16% of the gap off on average, which passed our mark. It missed on 3d metals on a site, on interstitials, in Ge, on single acceptors, on interstitial hydrogen and on 3d metals. The tests of the method as it's run here weren't blind: the calculation, and our rules for which values count, were refined after results on those cases had been seen, though nothing was fitted to them. In earlier blind tests against measurement, all three passed our mark on hydrogen and missed it on single donors, and r²SCAN passed it on 3d metals and missed it on single acceptors. A level in the gap is never negative, so the tally of signs says nothing here."], "members": [{"member": "Li", "note": "It is (+1/−1) in HSE06 and DD-RSH-CAM. It isn't settled in r²SCAN+rVV10.", "HSE06": 2.49, "DD-RSH-CAM": 2.94}, {"member": "Be", "note": "It is (+2/0) in DD-RSH-CAM. None was found in r²SCAN+rVV10 and HSE06.", "DD-RSH-CAM": 3.48}, {"member": "B", "note": "It is (+1/−1) in r²SCAN+rVV10 and DD-RSH-CAM. A hydrogen-like model gives it in HSE06.", "r²SCAN+rVV10": 0.07, "HSE06": 0.04, "DD-RSH-CAM": 0.26}, {"member": "C", "note": "It is (+1/−1) in DD-RSH-CAM.", "r²SCAN+rVV10": 1.55, "HSE06": 1.23, "DD-RSH-CAM": 1.48}, {"member": "Na", "note": "It is (+1/−1) in HSE06 and DD-RSH-CAM. It isn't settled in r²SCAN+rVV10.", "HSE06": 2.44, "DD-RSH-CAM": 2.91}, {"member": "Al", "note": "A hydrogen-like model gives it in each method.", "r²SCAN+rVV10": 0.04, "HSE06": 0.04, "DD-RSH-CAM": 0.04}, {"member": "Si", "note": "It is (+2/0) in each method.", "r²SCAN+rVV10": 0.98, "HSE06": 0.89, "DD-RSH-CAM": 1.24}, {"member": "P", "r²SCAN+rVV10": 1.18, "HSE06": 1.14, "DD-RSH-CAM": 1.55}, {"member": "Ca", "note": "It is (+2/0) in DD-RSH-CAM. None was found in r²SCAN+rVV10 and HSE06.", "DD-RSH-CAM": 3.51}, {"member": "Sc", "note": "It rests on a trapped carrier's orbital in r²SCAN+rVV10. It isn't settled in HSE06.", "r²SCAN+rVV10": 0.47, "DD-RSH-CAM": 0.46}, {"member": "Ti", "r²SCAN+rVV10": 1.03, "HSE06": 1.15, "DD-RSH-CAM": 1.77}, {"member": "V", "r²SCAN+rVV10": 1.15, "HSE06": 1.34, "DD-RSH-CAM": 2.06}, {"member": "Cr", "r²SCAN+rVV10": 1.86, "HSE06": 2.19, "DD-RSH-CAM": 3.1}, {"member": "Mn", "note": "It isn't settled in DD-RSH-CAM.", "r²SCAN+rVV10": 2.6, "HSE06": 2.94}, {"member": "Fe", "r²SCAN+rVV10": 1.87, "HSE06": 2.32, "DD-RSH-CAM": 2.8}, {"member": "Co", "note": "None was found in HSE06 and DD-RSH-CAM.", "r²SCAN+rVV10": 2.67}, {"member": "Ni", "note": "It isn't settled in DD-RSH-CAM.", "r²SCAN+rVV10": 2.4, "HSE06": 2.93}, {"member": "Cu", "note": "It is (+2/0) in DD-RSH-CAM.", "r²SCAN+rVV10": 2.58, "HSE06": 2.9, "DD-RSH-CAM": 3.56}, {"member": "Ga", "note": "It is (+1/−1) in DD-RSH-CAM. It isn't settled in r²SCAN+rVV10 and HSE06.", "DD-RSH-CAM": 0.34}, {"member": "Ge", "r²SCAN+rVV10": 1.37, "HSE06": 1.33, "DD-RSH-CAM": 1.64}, {"member": "As", "r²SCAN+rVV10": 0.99, "HSE06": 0.95, "DD-RSH-CAM": 1.37}, {"member": "Sr", "note": "It is (+2/0) in DD-RSH-CAM. It rests on a trapped carrier's orbital in r²SCAN+rVV10. None is counted, though there may be one, in HSE06.", "r²SCAN+rVV10": 2.76, "DD-RSH-CAM": 3.43}, {"member": "Y", "note": "It is (+1/−1) in DD-RSH-CAM. A hydrogen-like model gives it in r²SCAN+rVV10 and HSE06.", "r²SCAN+rVV10": 0.04, "HSE06": 0.04, "DD-RSH-CAM": 0.06}, {"member": "Zr", "r²SCAN+rVV10": 0.36, "HSE06": 0.3, "DD-RSH-CAM": 0.72}, {"member": "Nb", "r²SCAN+rVV10": 0.4, "HSE06": 0.41, "DD-RSH-CAM": 0.82}, {"member": "Mo", "r²SCAN+rVV10": 1.05, "HSE06": 1.18, "DD-RSH-CAM": 1.71}, {"member": "Ru", "r²SCAN+rVV10": 1.73, "HSE06": 1.92, "DD-RSH-CAM": 2.69}, {"member": "Rh", "r²SCAN+rVV10": 2.15, "HSE06": 2.36, "DD-RSH-CAM": 3.19}, {"member": "Pd", "r²SCAN+rVV10": 2.15, "HSE06": 2.33, "DD-RSH-CAM": 2.94}, {"member": "Ag", "note": "None is counted, though there may be one, in r²SCAN+rVV10.", "HSE06": 2.75, "DD-RSH-CAM": 3.28}, {"member": "Cd", "note": "It is (+2/0) in DD-RSH-CAM. None was found in r²SCAN+rVV10 and HSE06.", "DD-RSH-CAM": 3.7}, {"member": "In", "note": "It is (+1/−1) in DD-RSH-CAM. It isn't settled in r²SCAN+rVV10 and HSE06.", "DD-RSH-CAM": 0.3}, {"member": "Sn", "r²SCAN+rVV10": 1.16, "HSE06": 1.14, "DD-RSH-CAM": 1.47}, {"member": "Sb", "r²SCAN+rVV10": 0.86, "HSE06": 0.83, "DD-RSH-CAM": 1.25}, {"member": "La", "note": "A hydrogen-like model gives it in each method.", "r²SCAN+rVV10": 0.04, "HSE06": 0.04, "DD-RSH-CAM": 0.04}, {"member": "Ce", "note": "It isn't settled in HSE06.", "r²SCAN+rVV10": 0.14, "DD-RSH-CAM": 0.18}, {"member": "Gd", "note": "It is (+1/−1) in DD-RSH-CAM. A hydrogen-like model gives it in r²SCAN+rVV10 and HSE06. Its 4f electrons are held in the core.", "r²SCAN+rVV10": 0.04, "HSE06": 0.04, "DD-RSH-CAM": 0.05}, {"member": "Er", "note": "It is (+1/−1) in DD-RSH-CAM. A hydrogen-like model gives it in r²SCAN+rVV10 and HSE06. Its 4f electrons are held in the core.", "r²SCAN+rVV10": 0.04, "HSE06": 0.04, "DD-RSH-CAM": 0.05}, {"member": "Hf", "r²SCAN+rVV10": 0.29, "HSE06": 0.1, "DD-RSH-CAM": 0.27}, {"member": "Ta", "r²SCAN+rVV10": 0.16, "HSE06": 0.15, "DD-RSH-CAM": 0.52}, {"member": "W", "r²SCAN+rVV10": 0.75, "HSE06": 0.78, "DD-RSH-CAM": 1.24}, {"member": "Re", "r²SCAN+rVV10": 1.16, "HSE06": 1.31, "DD-RSH-CAM": 2.08}, {"member": "Ir", "r²SCAN+rVV10": 1.82, "HSE06": 1.92, "DD-RSH-CAM": 2.59}, {"member": "Pt", "r²SCAN+rVV10": 1.97, "HSE06": 2.1, "DD-RSH-CAM": 2.61}, {"member": "Au", "note": "None is counted, though there may be one, in r²SCAN+rVV10.", "HSE06": 2.55, "DD-RSH-CAM": 3.08}, {"member": "Pb", "r²SCAN+rVV10": 1.73, "HSE06": 1.72, "DD-RSH-CAM": 2.07}, {"member": "Bi", "note": "It rests on a trapped carrier's orbital in r²SCAN+rVV10.", "r²SCAN+rVV10": 0.88, "HSE06": 0.62, "DD-RSH-CAM": 1.03}], "agreement": {"margin": 0.05, "all methods": {"on_each_member's_sign": {"agree": 35, "disagree": 0, "too_close_to_tell": 6}, "on_each_pair's_order": {"agree": 713, "disagree": 32, "too_close_to_tell": 49}}, "HSE06 against DD-RSH-CAM": {"on_each_member's_sign": {"agree": 30, "disagree": 0, "too_close_to_tell": 6}, "on_each_pair's_order": {"agree": 576, "disagree": 12, "too_close_to_tell": 42}, "mean_difference": -0.428, "mean_absolute_difference_as_percent_of_the_mean_size": 25.5, "mean_absolute_difference_in_changes_between_members_as_percent_of_their_mean_size": 21.1}, "r²SCAN+rVV10 against DD-RSH-CAM": {"on_each_member's_sign": {"agree": 30, "disagree": 0, "too_close_to_tell": 5}, "on_each_pair's_order": {"agree": 528, "disagree": 26, "too_close_to_tell": 41}, "mean_difference": -0.443, "mean_absolute_difference_as_percent_of_the_mean_size": 30.0, "mean_absolute_difference_in_changes_between_members_as_percent_of_their_mean_size": 33.8}}}, {"quantity": "the acceptor level, at which it turns negative, in eV above the valence-band top", "methods_and_checks": ["Each member is one guest atom in a supercell at one k-point, corrected for the cell's size, and usually by a larger cell in r²SCAN, which in narrow gaps has four. With VASP its structures were searched for in PBEsol and relaxed in r²SCAN, with rVV10 where that is named. The hybrids HSE06 and DD-RSH-CAM, in our DFT code, start mainly from those and from each other's, and r²SCAN's levels are set against HSE06's band edges, so the three aren't independent. Spin–orbit coupling is left out. Where an element has several sites, members may be on different ones. A value that isn't settled is left out, and the members' own records have further doubts. On 104 measured levels r²SCAN was 14% of the gap off on average, which passed our mark. It missed on 3d metals on a site and in Ge. On 105 measured levels HSE06 was 13% of the gap off on average, which passed our mark. It missed on 3d metals on a site, on interstitials and in Ge. On 98 measured levels DD-RSH-CAM was 16% of the gap off on average, which passed our mark. It missed on 3d metals on a site, on interstitials, in Ge, on single acceptors, on interstitial hydrogen and on 3d metals. The tests of the method as it's run here weren't blind: the calculation, and our rules for which values count, were refined after results on those cases had been seen, though nothing was fitted to them. In earlier blind tests against measurement, all three passed our mark on hydrogen and missed it on single donors, and r²SCAN passed it on 3d metals and missed it on single acceptors. A level in the gap is never negative, so the tally of signs says nothing here."], "members": [{"member": "Li", "note": "It is (+1/−1) in HSE06 and DD-RSH-CAM. It rests on a trapped carrier's orbital in r²SCAN+rVV10.", "r²SCAN+rVV10": 0.61, "HSE06": 0.45, "DD-RSH-CAM": 0.81}, {"member": "Be", "note": "None was found in r²SCAN+rVV10 and HSE06. None is counted, though there may be one, in DD-RSH-CAM."}, {"member": "B", "note": "It is (+1/−1) in r²SCAN+rVV10 and DD-RSH-CAM. None was found in HSE06.", "r²SCAN+rVV10": 2.88, "DD-RSH-CAM": 3.49}, {"member": "C", "note": "It is (+1/−1) in DD-RSH-CAM.", "r²SCAN+rVV10": 1.82, "HSE06": 1.82, "DD-RSH-CAM": 2.27}, {"member": "Na", "note": "It is (+1/−1) in HSE06 and DD-RSH-CAM. It rests on a trapped carrier's orbital in r²SCAN+rVV10.", "r²SCAN+rVV10": 0.74, "HSE06": 0.5, "DD-RSH-CAM": 0.84}, {"member": "Al", "note": "None was found in each method."}, {"member": "Si", "note": "None was found in HSE06 and DD-RSH-CAM. None is counted, though there may be one, in r²SCAN+rVV10."}, {"member": "P", "r²SCAN+rVV10": 2.42, "HSE06": 2.36, "DD-RSH-CAM": 2.82}, {"member": "Ca", "note": "None was found in each method."}, {"member": "Sc", "note": "None is counted, though there may be one, in each method."}, {"member": "Ti", "note": "None was found in each method."}, {"member": "V", "note": "None was found in each method."}, {"member": "Cr", "r²SCAN+rVV10": 2.42, "HSE06": 2.56, "DD-RSH-CAM": 3.34}, {"member": "Mn", "note": "None was found in r²SCAN+rVV10 and HSE06. It isn't settled in DD-RSH-CAM."}, {"member": "Fe", "note": "None was found in HSE06 and DD-RSH-CAM.", "r²SCAN+rVV10": 2.89}, {"member": "Co", "note": "None was found in DD-RSH-CAM.", "r²SCAN+rVV10": 2.68, "HSE06": 2.92}, {"member": "Ni", "note": "It isn't settled in DD-RSH-CAM.", "r²SCAN+rVV10": 2.28, "HSE06": 2.26}, {"member": "Cu", "r²SCAN+rVV10": 1.21, "HSE06": 1.1, "DD-RSH-CAM": 2.28}, {"member": "Ga", "note": "It is (+1/−1) in DD-RSH-CAM. None is counted, though there may be one, in r²SCAN+rVV10. It isn't settled in HSE06.", "DD-RSH-CAM": 3.41}, {"member": "Ge", "note": "None is counted, though there may be one, in each method."}, {"member": "As", "r²SCAN+rVV10": 2.48, "HSE06": 2.45, "DD-RSH-CAM": 2.89}, {"member": "Sr", "note": "None is counted, though there may be one, in each method."}, {"member": "Y", "note": "It is (+1/−1) in DD-RSH-CAM. None was found in r²SCAN+rVV10 and HSE06.", "DD-RSH-CAM": 3.69}, {"member": "Zr", "note": "None was found in each method."}, {"member": "Nb", "note": "None was found in each method."}, {"member": "Mo", "r²SCAN+rVV10": 2.71, "HSE06": 2.76, "DD-RSH-CAM": 3.18}, {"member": "Ru", "r²SCAN+rVV10": 2.3, "HSE06": 2.27, "DD-RSH-CAM": 2.81}, {"member": "Rh", "r²SCAN+rVV10": 2.33, "HSE06": 2.26, "DD-RSH-CAM": 2.73}, {"member": "Pd", "r²SCAN+rVV10": 1.73, "HSE06": 1.6, "DD-RSH-CAM": 1.92}, {"member": "Ag", "note": "It rests on a trapped carrier's orbital in r²SCAN+rVV10.", "r²SCAN+rVV10": 1.14, "HSE06": 0.75, "DD-RSH-CAM": 1.02}, {"member": "Cd", "note": "None was found in r²SCAN+rVV10 and HSE06. None is counted, though there may be one, in DD-RSH-CAM."}, {"member": "In", "note": "It is (+1/−1) in DD-RSH-CAM. None is counted, though there may be one, in r²SCAN+rVV10 and HSE06.", "DD-RSH-CAM": 3.45}, {"member": "Sn", "note": "None is counted, though there may be one, in each method."}, {"member": "Sb", "r²SCAN+rVV10": 2.75, "HSE06": 2.71, "DD-RSH-CAM": 3.15}, {"member": "La", "note": "None was found in each method."}, {"member": "Ce", "note": "None was found in r²SCAN+rVV10 and DD-RSH-CAM. None is counted, though there may be one, in HSE06."}, {"member": "Gd", "note": "It is (+1/−1) in DD-RSH-CAM. None was found in r²SCAN+rVV10 and HSE06. Its 4f electrons are held in the core.", "DD-RSH-CAM": 3.7}, {"member": "Er", "note": "It is (+1/−1) in DD-RSH-CAM. None was found in r²SCAN+rVV10 and HSE06. Its 4f electrons are held in the core.", "DD-RSH-CAM": 3.7}, {"member": "Hf", "note": "None was found in r²SCAN+rVV10 and HSE06.", "DD-RSH-CAM": 3.6}, {"member": "Ta", "note": "None was found in HSE06.", "r²SCAN+rVV10": 2.92, "DD-RSH-CAM": 3.73}, {"member": "W", "note": "None was found in HSE06.", "r²SCAN+rVV10": 2.89, "DD-RSH-CAM": 3.46}, {"member": "Re", "note": "None was found in each method."}, {"member": "Ir", "r²SCAN+rVV10": 2.5, "HSE06": 2.52, "DD-RSH-CAM": 3.04}, {"member": "Pt", "r²SCAN+rVV10": 1.91, "HSE06": 1.91, "DD-RSH-CAM": 2.35}, {"member": "Au", "note": "It rests on a trapped carrier's orbital in r²SCAN+rVV10.", "r²SCAN+rVV10": 1.44, "HSE06": 1.1, "DD-RSH-CAM": 1.39}, {"member": "Pb", "note": "None is counted, though there may be one, in each method."}, {"member": "Bi", "note": "None is counted, though there may be one, in r²SCAN+rVV10.", "HSE06": 2.83, "DD-RSH-CAM": 3.27}], "agreement": {"margin": 0.05, "all methods": {"on_each_member's_sign": {"agree": 22, "disagree": 0}, "on_each_pair's_order": {"agree": 199, "disagree": 8, "too_close_to_tell": 13}}, "r²SCAN+rVV10 against DD-RSH-CAM": {"on_each_member's_sign": {"agree": 19, "disagree": 0}, "on_each_pair's_order": {"agree": 155, "disagree": 6, "too_close_to_tell": 10}, "mean_difference": -0.438, "mean_absolute_difference_as_percent_of_the_mean_size": 18.2, "mean_absolute_difference_in_changes_between_members_as_percent_of_their_mean_size": 32.3}, "HSE06 against DD-RSH-CAM": {"on_each_member's_sign": {"agree": 17, "disagree": 0}, "on_each_pair's_order": {"agree": 125, "disagree": 4, "too_close_to_tell": 7}, "mean_difference": -0.48, "mean_absolute_difference_as_percent_of_the_mean_size": 20.3, "mean_absolute_difference_in_changes_between_members_as_percent_of_their_mean_size": 20.2}}}, {"quantity": "formation energy from the elements at 0 K, with the Fermi level in mid-gap, in eV", "methods_and_checks": ["The guest comes from its element at 0 K, and any atom that it replaces returns to its own, so no compound limits their chemical potentials. The Fermi level is in the middle of HSE06's gap, and each method has its own lowest charge there. The elements have r²SCAN's structures and magnetic orders in each method, but for weak moments and moves worth under 0.05 eV, and any change that r²SCAN found in a larger supercell is added in each. Unless it's noted otherwise, the r²SCAN and rev-vdW-DF2 values are VASP's, shifted by our DFT code's difference from it on single points in r²SCAN. The HSE06 value comes from the same code and supercells as its levels, with no dispersion forces. The rev-vdW-DF2 value comes from single points in VASP on r²SCAN's structures and spins, at each charge within 0.5 eV of the lowest in r²SCAN. HSE06's and rev-vdW-DF2's formation energies haven't been checked against measurements."], "members": [{"member": "Li", "r²SCAN+rVV10": 0.92, "HSE06": 0.89, "rev-vdW-DF2": 0.79}, {"member": "Be", "r²SCAN+rVV10": 1.24, "HSE06": 1.06, "rev-vdW-DF2": 0.94}, {"member": "B", "r²SCAN+rVV10": 3.71, "HSE06": 3.44, "rev-vdW-DF2": 3.18}, {"member": "C", "note": "The charge in mid-gap is 0 in r²SCAN+rVV10, +1 in HSE06, 0 in rev-vdW-DF2.", "r²SCAN+rVV10": 7.8, "HSE06": 7.73, "rev-vdW-DF2": 7.14}, {"member": "Na", "r²SCAN+rVV10": 1.54, "HSE06": 1.64, "rev-vdW-DF2": 1.62}, {"member": "Al", "r²SCAN+rVV10": 0.66, "HSE06": 0.5, "rev-vdW-DF2": 0.5}, {"member": "Si", "r²SCAN+rVV10": 3.19, "HSE06": 2.95, "rev-vdW-DF2": 2.84}, {"member": "P", "r²SCAN+rVV10": 4.69, "HSE06": 4.7, "rev-vdW-DF2": 4.06}, {"member": "Ca", "r²SCAN+rVV10": -0.62, "HSE06": -0.52, "rev-vdW-DF2": -0.48}, {"member": "Sc", "note": "HSE06's value rests on elemental Sc, and a hybrid is poorly suited to a metal with partly filled d bands.", "r²SCAN+rVV10": -0.74, "HSE06": -0.85, "rev-vdW-DF2": -0.59}, {"member": "Ti", "note": "HSE06's value rests on elemental Ti, and a hybrid is poorly suited to a metal with partly filled d bands.", "r²SCAN+rVV10": 0.88, "HSE06": 0.48, "rev-vdW-DF2": 1.07}, {"member": "V", "note": "HSE06's value rests on elemental V, and a hybrid is poorly suited to a metal with partly filled d bands.", "r²SCAN+rVV10": 1.64, "HSE06": 0.84, "rev-vdW-DF2": 2.07}, {"member": "Cr", "note": "HSE06's value rests on elemental Cr, and a hybrid is poorly suited to a magnetic metal.", "r²SCAN+rVV10": 2.32, "HSE06": 1.68, "rev-vdW-DF2": 2.73}, {"member": "Mn", "note": "HSE06's value rests on elemental Mn, and a hybrid is poorly suited to a magnetic metal.", "r²SCAN+rVV10": 0.98, "HSE06": 0.17, "rev-vdW-DF2": 1.65}, {"member": "Fe", "note": "HSE06's value rests on elemental Fe, and a hybrid is poorly suited to a magnetic metal.", "r²SCAN+rVV10": 2.4, "HSE06": 1.36, "rev-vdW-DF2": 2.65}, {"member": "Co", "note": "HSE06's value rests on elemental Co, and a hybrid is poorly suited to a magnetic metal.", "r²SCAN+rVV10": 2.38, "HSE06": 1.19, "rev-vdW-DF2": 2.79}, {"member": "Ni", "note": "HSE06's value rests on elemental Ni, and a hybrid is poorly suited to a magnetic metal.", "r²SCAN+rVV10": 2.74, "HSE06": 1.82, "rev-vdW-DF2": 2.94}, {"member": "Cu", "r²SCAN+rVV10": 2.95, "HSE06": 2.54, "rev-vdW-DF2": 2.66}, {"member": "Ga", "r²SCAN+rVV10": 1.45, "HSE06": 1.24, "rev-vdW-DF2": 1.28}, {"member": "Ge", "r²SCAN+rVV10": 3.43, "HSE06": 3.33, "rev-vdW-DF2": 2.94}, {"member": "As", "r²SCAN+rVV10": 4.01, "HSE06": 4.0, "rev-vdW-DF2": 3.44}, {"member": "Sr", "r²SCAN+rVV10": -0.29, "HSE06": -0.17, "rev-vdW-DF2": -0.11}, {"member": "Y", "note": "HSE06's value rests on elemental Y, and a hybrid is poorly suited to a metal with partly filled d bands.", "r²SCAN+rVV10": -0.92, "HSE06": -0.96, "rev-vdW-DF2": -0.66}, {"member": "Zr", "note": "HSE06's value rests on elemental Zr, and a hybrid is poorly suited to a metal with partly filled d bands.", "r²SCAN+rVV10": 0.96, "HSE06": 0.92, "rev-vdW-DF2": 1.06}, {"member": "Nb", "note": "HSE06's value rests on elemental Nb, and a hybrid is poorly suited to a metal with partly filled d bands.", "r²SCAN+rVV10": 2.62, "HSE06": 2.37, "rev-vdW-DF2": 2.96}, {"member": "Mo", "note": "HSE06's value rests on elemental Mo, and a hybrid is poorly suited to a metal with partly filled d bands.", "r²SCAN+rVV10": 4.19, "HSE06": 3.89, "rev-vdW-DF2": 4.43}, {"member": "Ru", "note": "The charge in mid-gap is 0 in r²SCAN+rVV10, 0 in HSE06, +1 in rev-vdW-DF2. HSE06's value rests on elemental Ru, and a hybrid is poorly suited to a metal with partly filled d bands.", "r²SCAN+rVV10": 4.55, "HSE06": 3.76, "rev-vdW-DF2": 4.69}, {"member": "Rh", "note": "HSE06's value rests on elemental Rh, and a hybrid is poorly suited to a metal with partly filled d bands.", "r²SCAN+rVV10": 3.77, "HSE06": 3.02, "rev-vdW-DF2": 3.92}, {"member": "Pd", "note": "HSE06's value rests on elemental Pd, and a hybrid is poorly suited to a metal with partly filled d bands.", "r²SCAN+rVV10": 3.82, "HSE06": 3.35, "rev-vdW-DF2": 3.62}, {"member": "Ag", "r²SCAN+rVV10": 3.12, "HSE06": 2.88, "rev-vdW-DF2": 2.96}, {"member": "Cd", "r²SCAN+rVV10": 1.43, "HSE06": 1.34, "rev-vdW-DF2": 1.44}, {"member": "In", "r²SCAN+rVV10": 1.44, "HSE06": 1.39, "rev-vdW-DF2": 1.5}, {"member": "Sn", "note": "The charge in mid-gap is +1 in r²SCAN+rVV10, +2 in HSE06, +1 in rev-vdW-DF2.", "r²SCAN+rVV10": 3.04, "HSE06": 3.04, "rev-vdW-DF2": 2.75}, {"member": "Sb", "r²SCAN+rVV10": 3.79, "HSE06": 3.82, "rev-vdW-DF2": 3.4}, {"member": "La", "note": "HSE06's value rests on elemental La, and a hybrid is poorly suited to a metal with partly filled d bands.", "r²SCAN+rVV10": -0.74, "HSE06": -0.77, "rev-vdW-DF2": -0.41}, {"member": "Ce", "r²SCAN+rVV10": -0.48, "rev-vdW-DF2": 0.16}, {"member": "Gd", "note": "The 4f electrons of Gd are held in the core, in the metal too, which may move all these values alike by some tenths of an eV. Its 4f electrons are held in the core.", "r²SCAN+rVV10": -0.83, "HSE06": -0.86, "rev-vdW-DF2": -0.5}, {"member": "Er", "note": "The 4f electrons of Er are held in the core, in the metal too, which may move all these values alike by some tenths of an eV. Its 4f electrons are held in the core.", "r²SCAN+rVV10": -0.86, "HSE06": -0.89, "rev-vdW-DF2": -0.56}, {"member": "Hf", "note": "HSE06's value rests on elemental Hf, and a hybrid is poorly suited to a metal with partly filled d bands.", "r²SCAN+rVV10": 1.07, "HSE06": 0.99, "rev-vdW-DF2": 1.15}, {"member": "Ta", "note": "The charge in mid-gap is +1 in r²SCAN+rVV10, +1 in HSE06, +2 in rev-vdW-DF2. HSE06's value rests on elemental Ta, and a hybrid is poorly suited to a metal with partly filled d bands.", "r²SCAN+rVV10": 3.38, "HSE06": 3.16, "rev-vdW-DF2": 3.58}, {"member": "W", "note": "The charge in mid-gap is +2 in r²SCAN+rVV10, +1 in HSE06, +2 in rev-vdW-DF2. HSE06's value rests on elemental W, and a hybrid is poorly suited to a metal with partly filled d bands.", "r²SCAN+rVV10": 5.28, "HSE06": 5.12, "rev-vdW-DF2": 5.25}, {"member": "Re", "note": "HSE06's value rests on elemental Re, and a hybrid is poorly suited to a metal with partly filled d bands.", "r²SCAN+rVV10": 5.7, "HSE06": 5.29, "rev-vdW-DF2": 5.58}, {"member": "Ir", "note": "HSE06's value rests on elemental Ir, and a hybrid is poorly suited to a metal with partly filled d bands.", "r²SCAN+rVV10": 4.94, "HSE06": 4.36, "rev-vdW-DF2": 4.99}, {"member": "Pt", "note": "HSE06's value rests on elemental Pt, and a hybrid is poorly suited to a metal with partly filled d bands.", "r²SCAN+rVV10": 4.27, "HSE06": 3.79, "rev-vdW-DF2": 4.08}, {"member": "Au", "r²SCAN+rVV10": 3.78, "HSE06": 3.47, "rev-vdW-DF2": 3.53}, {"member": "Pb", "r²SCAN+rVV10": 2.82, "HSE06": 2.91, "rev-vdW-DF2": 2.77}, {"member": "Bi", "r²SCAN+rVV10": 3.22, "HSE06": 3.29, "rev-vdW-DF2": 2.98}], "agreement": {"margin": 0.1, "all methods": {"on_each_member's_sign": {"agree": 46, "disagree": 1}, "on_each_pair's_order": {"agree": 947, "disagree": 59, "too_close_to_tell": 75}}, "rev-vdW-DF2 against r²SCAN+rVV10": {"on_each_member's_sign": {"agree": 46, "disagree": 1}, "on_each_pair's_order": {"agree": 984, "disagree": 23, "too_close_to_tell": 74}, "mean_difference": 0.00298, "mean_absolute_difference_as_percent_of_the_mean_size": 10.3, "mean_absolute_difference_in_changes_between_members_as_percent_of_their_mean_size": 16.2}, "HSE06 against r²SCAN+rVV10": {"on_each_member's_sign": {"agree": 46, "disagree": 0}, "on_each_pair's_order": {"agree": 951, "disagree": 21, "too_close_to_tell": 63}, "mean_difference": -0.27, "mean_absolute_difference_as_percent_of_the_mean_size": 11.1, "mean_absolute_difference_in_changes_between_members_as_percent_of_their_mean_size": 15.9}}}, {"quantity": "its charge with the Fermi level in mid-gap", "methods_and_checks": ["Each member is one guest atom in a supercell at one k-point, corrected for the cell's size, and usually by a larger cell in r²SCAN, which in narrow gaps has four. With VASP its structures were searched for in PBEsol and relaxed in r²SCAN, with rVV10 where that is named. The hybrids HSE06 and DD-RSH-CAM, in our DFT code, start mainly from those and from each other's, and r²SCAN's levels are set against HSE06's band edges, so the three aren't independent. Spin–orbit coupling is left out. Where an element has several sites, members may be on different ones. A value that isn't settled is left out, and the members' own records have further doubts. On 104 measured levels r²SCAN was 14% of the gap off on average, which passed our mark. It missed on 3d metals on a site and in Ge. On 105 measured levels HSE06 was 13% of the gap off on average, which passed our mark. It missed on 3d metals on a site, on interstitials and in Ge. On 98 measured levels DD-RSH-CAM was 16% of the gap off on average, which passed our mark. It missed on 3d metals on a site, on interstitials, in Ge, on single acceptors, on interstitial hydrogen and on 3d metals. The tests of the method as it's run here weren't blind: the calculation, and our rules for which values count, were refined after results on those cases had been seen, though nothing was fitted to them. In earlier blind tests against measurement, all three passed our mark on hydrogen and missed it on single donors, and r²SCAN passed it on 3d metals and missed it on single acceptors. In the tallies, a charge of 0 or two equal charges count as too close to tell."], "members": [{"member": "Li", "r²SCAN+rVV10": -1.0, "HSE06": -1.0, "DD-RSH-CAM": -1.0}, {"member": "Be", "r²SCAN+rVV10": 0.0, "HSE06": 0.0, "DD-RSH-CAM": 0.0}, {"member": "B", "r²SCAN+rVV10": 1.0, "HSE06": 1.0, "DD-RSH-CAM": 1.0}, {"member": "C", "r²SCAN+rVV10": 0.0, "HSE06": 1.0, "DD-RSH-CAM": 1.0}, {"member": "Na", "r²SCAN+rVV10": -1.0, "HSE06": -1.0, "DD-RSH-CAM": -1.0}, {"member": "Al", "r²SCAN+rVV10": 1.0, "HSE06": 1.0, "DD-RSH-CAM": 1.0}, {"member": "Si", "r²SCAN+rVV10": 2.0, "HSE06": 2.0, "DD-RSH-CAM": 2.0}, {"member": "P", "r²SCAN+rVV10": 1.0, "HSE06": 1.0, "DD-RSH-CAM": 1.0}, {"member": "Ca", "r²SCAN+rVV10": 0.0, "HSE06": 0.0, "DD-RSH-CAM": 0.0}, {"member": "Sc", "r²SCAN+rVV10": 1.0, "HSE06": 1.0, "DD-RSH-CAM": 1.0}, {"member": "Ti", "r²SCAN+rVV10": 1.0, "HSE06": 1.0, "DD-RSH-CAM": 1.0}, {"member": "V", "r²SCAN+rVV10": 1.0, "HSE06": 1.0, "DD-RSH-CAM": 0.0}, {"member": "Cr", "r²SCAN+rVV10": 0.0, "HSE06": 0.0, "DD-RSH-CAM": 0.0}, {"member": "Mn", "r²SCAN+rVV10": 0.0, "HSE06": 0.0}, {"member": "Fe", "r²SCAN+rVV10": 0.0, "HSE06": 0.0, "DD-RSH-CAM": 0.0}, {"member": "Co", "r²SCAN+rVV10": 0.0, "HSE06": 0.0, "DD-RSH-CAM": 0.0}, {"member": "Ni", "r²SCAN+rVV10": 0.0, "HSE06": 0.0}, {"member": "Cu", "r²SCAN+rVV10": -1.0, "HSE06": -1.0, "DD-RSH-CAM": 0.0}, {"member": "Ga", "r²SCAN+rVV10": 1.0, "HSE06": 1.0, "DD-RSH-CAM": 1.0}, {"member": "Ge", "r²SCAN+rVV10": 1.0, "HSE06": 1.0, "DD-RSH-CAM": 2.0}, {"member": "As", "r²SCAN+rVV10": 1.0, "HSE06": 1.0, "DD-RSH-CAM": 1.0}, {"member": "Sr", "r²SCAN+rVV10": 0.0, "HSE06": 0.0, "DD-RSH-CAM": 0.0}, {"member": "Y", "r²SCAN+rVV10": 1.0, "HSE06": 1.0, "DD-RSH-CAM": 1.0}, {"member": "Zr", "r²SCAN+rVV10": 2.0, "HSE06": 2.0, "DD-RSH-CAM": 2.0}, {"member": "Nb", "r²SCAN+rVV10": 1.0, "HSE06": 1.0, "DD-RSH-CAM": 1.0}, {"member": "Mo", "r²SCAN+rVV10": 1.0, "HSE06": 1.0, "DD-RSH-CAM": 1.0}, {"member": "Ru", "r²SCAN+rVV10": 0.0, "HSE06": 0.0, "DD-RSH-CAM": 0.0}, {"member": "Rh", "r²SCAN+rVV10": 0.0, "HSE06": 0.0, "DD-RSH-CAM": 0.0}, {"member": "Pd", "r²SCAN+rVV10": 0.0, "HSE06": 0.0, "DD-RSH-CAM": 0.0}, {"member": "Ag", "r²SCAN+rVV10": -1.0, "HSE06": -1.0, "DD-RSH-CAM": -1.0}, {"member": "Cd", "r²SCAN+rVV10": 0.0, "HSE06": 0.0, "DD-RSH-CAM": 0.0}, {"member": "In", "r²SCAN+rVV10": 1.0, "HSE06": 1.0, "DD-RSH-CAM": 1.0}, {"member": "Sn", "r²SCAN+rVV10": 1.0, "HSE06": 2.0, "DD-RSH-CAM": 2.0}, {"member": "Sb", "r²SCAN+rVV10": 1.0, "HSE06": 1.0, "DD-RSH-CAM": 1.0}, {"member": "La", "r²SCAN+rVV10": 1.0, "HSE06": 1.0, "DD-RSH-CAM": 1.0}, {"member": "Ce", "r²SCAN+rVV10": 1.0, "DD-RSH-CAM": 1.0}, {"member": "Gd", "note": "Its 4f electrons are held in the core.", "r²SCAN+rVV10": 1.0, "HSE06": 1.0, "DD-RSH-CAM": 1.0}, {"member": "Er", "note": "Its 4f electrons are held in the core.", "r²SCAN+rVV10": 1.0, "HSE06": 1.0, "DD-RSH-CAM": 1.0}, {"member": "Hf", "r²SCAN+rVV10": 2.0, "HSE06": 2.0, "DD-RSH-CAM": 2.0}, {"member": "Ta", "r²SCAN+rVV10": 1.0, "HSE06": 1.0, "DD-RSH-CAM": 1.0}, {"member": "W", "r²SCAN+rVV10": 2.0, "HSE06": 1.0, "DD-RSH-CAM": 1.0}, {"member": "Re", "r²SCAN+rVV10": 1.0, "HSE06": 1.0, "DD-RSH-CAM": 0.0}, {"member": "Ir", "r²SCAN+rVV10": 0.0, "HSE06": 0.0, "DD-RSH-CAM": 0.0}, {"member": "Pt", "r²SCAN+rVV10": 0.0, "HSE06": 0.0, "DD-RSH-CAM": 0.0}, {"member": "Au", "r²SCAN+rVV10": -1.0, "HSE06": -1.0, "DD-RSH-CAM": -1.0}, {"member": "Pb", "r²SCAN+rVV10": 0.0, "HSE06": 0.0, "DD-RSH-CAM": 0.0}, {"member": "Bi", "r²SCAN+rVV10": 1.0, "HSE06": 1.0, "DD-RSH-CAM": 1.0}], "agreement": {"all methods": {"on_each_member's_sign": {"agree": 28, "disagree": 0, "too_close_to_tell": 19}, "on_each_pair's_order": {"agree": 621, "disagree": 4, "too_close_to_tell": 454}}, "HSE06 against r²SCAN+rVV10": {"on_each_member's_sign": {"agree": 30, "disagree": 0, "too_close_to_tell": 16}, "on_each_pair's_order": {"agree": 644, "disagree": 1, "too_close_to_tell": 390}, "mean_difference": 0.0217, "mean_absolute_difference_as_percent_of_the_mean_size": 8.8, "mean_absolute_difference_in_changes_between_members_as_percent_of_their_mean_size": 14.8}, "DD-RSH-CAM against r²SCAN+rVV10": {"on_each_member's_sign": {"agree": 28, "disagree": 0, "too_close_to_tell": 17}, "on_each_pair's_order": {"agree": 564, "disagree": 4, "too_close_to_tell": 422}, "mean_difference": 0.0222, "mean_absolute_difference_as_percent_of_the_mean_size": 20.0, "mean_absolute_difference_in_changes_between_members_as_percent_of_their_mean_size": 33.8}}}, {"quantity": "the distance from the guest to its nearest atom at that charge, in Å", "methods_and_checks": ["It is VASP's, in the first supercell, after a search in PBEsol, and wasn't checked against measurement. Each functional relaxes from the last one's structure, and stops once it's predicted to gain under 8 meV more (16 in r²SCAN, after its first step), so distances may be a few hundredths of an Å off its own minimum, or still the last one's."], "members": [{"member": "Li", "r²SCAN+rVV10": 2.48}, {"member": "Be", "r²SCAN+rVV10": 2.28}, {"member": "B", "r²SCAN+rVV10": 2.12}, {"member": "C", "r²SCAN+rVV10": 1.71}, {"member": "Na", "r²SCAN+rVV10": 2.67}, {"member": "Al", "r²SCAN+rVV10": 2.41}, {"member": "Si", "r²SCAN+rVV10": 2.32}, {"member": "P", "r²SCAN+rVV10": 2.48}, {"member": "Ca", "r²SCAN+rVV10": 2.77}, {"member": "Sc", "r²SCAN+rVV10": 2.58}, {"member": "Ti", "r²SCAN+rVV10": 2.51}, {"member": "V", "r²SCAN+rVV10": 2.47}, {"member": "Cr", "r²SCAN+rVV10": 2.52}, {"member": "Mn", "r²SCAN+rVV10": 2.54}, {"member": "Fe", "r²SCAN+rVV10": 2.47}, {"member": "Co", "r²SCAN+rVV10": 2.43}, {"member": "Ni", "r²SCAN+rVV10": 2.41}, {"member": "Cu", "r²SCAN+rVV10": 2.43}, {"member": "Ga", "r²SCAN+rVV10": 2.44}, {"member": "Ge", "r²SCAN+rVV10": 2.54}, {"member": "As", "r²SCAN+rVV10": 2.58}, {"member": "Sr", "r²SCAN+rVV10": 2.86}, {"member": "Y", "r²SCAN+rVV10": 2.73}, {"member": "Zr", "r²SCAN+rVV10": 2.57}, {"member": "Nb", "r²SCAN+rVV10": 2.55}, {"member": "Mo", "r²SCAN+rVV10": 2.52}, {"member": "Ru", "r²SCAN+rVV10": 2.56}, {"member": "Rh", "r²SCAN+rVV10": 2.52}, {"member": "Pd", "r²SCAN+rVV10": 2.53}, {"member": "Ag", "r²SCAN+rVV10": 2.62}, {"member": "Cd", "r²SCAN+rVV10": 2.64}, {"member": "In", "r²SCAN+rVV10": 2.59}, {"member": "Sn", "r²SCAN+rVV10": 2.69}, {"member": "Sb", "r²SCAN+rVV10": 2.76}, {"member": "La", "r²SCAN+rVV10": 2.83}, {"member": "Ce", "r²SCAN+rVV10": 2.8}, {"member": "Gd", "note": "Its 4f electrons are held in the core.", "r²SCAN+rVV10": 2.73}, {"member": "Er", "note": "Its 4f electrons are held in the core.", "r²SCAN+rVV10": 2.69}, {"member": "Hf", "r²SCAN+rVV10": 2.54}, {"member": "Ta", "r²SCAN+rVV10": 2.53}, {"member": "W", "r²SCAN+rVV10": 2.43}, {"member": "Re", "r²SCAN+rVV10": 2.42}, {"member": "Ir", "r²SCAN+rVV10": 2.49}, {"member": "Pt", "r²SCAN+rVV10": 2.51}, {"member": "Au", "r²SCAN+rVV10": 2.6}, {"member": "Pb", "r²SCAN+rVV10": 2.88}, {"member": "Bi", "r²SCAN+rVV10": 2.78}]}]}